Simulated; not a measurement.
{"film": "amorphous In–Ga–Zn oxide (In:Ga:Zn = 4:2:3)", "defect": "an oxygen vacancy", "series": "Oxygen vacancies in amorphous In–Ga–Zn oxide (In:Ga:Zn = 4:2:3), from site to site", "method": "Plane-wave PAW DFT in our DFT code, at the one k-point (¼, ¼, ¼) and at the film's own fixed lattice. r²SCAN found the structures, with the middle of a smooth cutoff at 330 eV in the searches and then at 540 eV. HSE06, DD-PBE0 and HISS are single points at those structures, at 510 eV. DD-PBE0 has 1/ε∞ = 0.267 of exact exchange, by the film's calculated ε∞, and HISS is a double range-separated hybrid. An even number of electrons was relaxed without spin, and then tested for a lower magnetic state in r²SCAN, but in the hybrids only at saddles with a narrow gap. \"HSE06, relaxed\" is no single point, but has each structure converged again in HSE06. At each charge DFT relaxed starting structures about the site, and for a full shell that stayed there a learned potential proposed more. The lowest form at the site was taken, which needn't be the lowest in the cell. Where hops were searched, it then settled, step by step, into any lower minimum that it reaches with its electrons kept, either over less than 0.2 eV or, if that minimum is no hop away, by a way no higher than its lowest hop. Values are for the settled form unless they say otherwise. A vacancy lies at that O site of the perfect film which is left over when all O are matched to those by the least movement, so it can move while trapped electrons stay on some of the same metals. An ionised one often settles at another site, and its main level then includes that move. Annealing, which wasn't done, would let an ionised one find lower sites and the glass close up further about it, and so raise its levels. A hop moves an O or H by over 1.5 Å to another site, or changes what an H is bonded to. It keeps any trapped electrons at every minimum and saddle on its way, and in r²SCAN has a barrier back of at least 0.15 eV. Its barrier is r²SCAN's highest saddle over the start, with no zero-point energy or correction for images. Where it has several, those within 0.1 eV of that one were tested too, and some lower ones, as where its prefactor is large. Its rate adds the waiting time over any of them that lengthens the wait by a quarter or more in some method. An untested one may still be the slowest. A rate is along that one way, and counts no time in any minimum but the start. A hop's end may fall further. A single hop may be undone, so these aren't the activation energies of diffusion. Climbing-image nudged elastic bands (NEBs) ran towards the likeliest neighbouring minima. A saddle was sought at each hump, and any that converged was relaxed down both sides, until saddles, or NEBs with no hump, joined the two ends, or a few rounds had run. The lowest hops found are given, with each sort of end in turn. Rates are from harmonic transition-state theory with quantum modes and no thermal expansion, times Skodje and Truhlar's tunnelling factor for a parabolic barrier. A prefactor is one saddle's rate divided by exp(−barrier/kT), so it includes the zero-point energy, which the barrier leaves out. Every method's rate has r²SCAN's prefactor, in which any other mode within 15 cm⁻¹ of zero counts as 15. The modes are the whole cell's, at the lower cutoff. Structures and charges are r²SCAN's. In, Ga and Zn count as bonded to O within 2.65, 2.35 and 2.5 Å, and to H within 2.45, 2.2 and 2.25. A bond to O is broken or made if it passes that by 0.15 Å on both sides. Coordinates are in Å from the O, the vacant site, the H or the middle of two H.", "film's_making": "The film is modelled by 6 cubic, periodic and stoichiometric cells of 168 atoms, with no surface and no hydrogen of their own. A learned potential cooled each from a melt, at 10 K/ps from 1,900 to 700 K, at no pressure. 2 more of this film's cells were dropped for beginning to crystallise. r²SCAN relaxed the cells to zero pressure, though a cube keeps a shear stress of about 1 GPa, and aged them: it put a vacancy (neutral, and +2) or a proton at each O, or a hydride beside each metal atom, relaxed, undid that and relaxed again, and kept any form that was over 0.04 eV lower with no O–O or metal–metal bond. A wider search can still find lower ones. A sputtered or ALD film isn't made so, and its structure may differ.", "known_errors": "At 34 sites r²SCAN's search was repeated with twice the effort and another seed. Of their 50 lowest barriers, 37 stayed within 0.05 eV. The rest moved by a median of 24%, and three several-fold, mostly as the defect began in another form. At the full cutoff and with opposite finite differences, 12 hops' r²SCAN prefactors moved by 0.08 of a decade (root mean square; 20%), but the harmonic approximation itself wasn't tested. Converged again in cells eight times as large, in r²SCAN at the lower cutoff, 61 barriers moved by 0.10 eV (root mean square; 12% of their mean), and most where the defect rearranges the film widely. Nine more had saddles whose filled level lay over r²SCAN's conduction edge or within 0.3 eV of it, and at least four of those ionised. Even with their electrons kept at the defect, the nine fell by 25% on average (17% in HSE06 at those structures), and two by over 75%. At the same structures, 31 r²SCAN barriers differed in VASP by 0.05 eV (root mean square; 6%). Against the RPA at the same structures, 36 barriers of defects with H were on average 12% lower in r²SCAN, and 7 to 8% in HSE06 and DD-PBE0, while HISS's scattered by 12%. For 24 of bare vacancies, the root mean square difference was 5% in HSE06 and DD-PBE0, 10% in r²SCAN and 14% in HISS. ", "lab_check": "We found no measured barrier or rate that is known to be this defect's, so these values are unchecked. Models of films' anneals and transistors' drift that were built on like calculations have missed their tests against measurements.", "cell": {"atoms": "In32 Ga16 Zn24 O96", "side_Å": 12.83, "film's_density_g/cm³": 6.04}, "site": "cell 1, site 87 (InGa2), an O that was chosen at random, apart from its cell's others", "charges": [{"charge": "+2", "start": {"vacant_O_site_in_the_perfect_film,_which_isn't_the_chosen_one": {"its_metals_(and_how_many_O_each_has)": "Ga at 1.89 Å (5 O), In at 2.20 Å (5 O), In at 2.32 Å (6 O), In at 2.36 Å (6 O)", "Bader_charge_e": -1.3, "electron's_potential_energy_over_the_mean_at_O_eV": -0.44}}, "search": "20 relaxations at neighbouring places, 56 NEBs and 46 saddles", "hops": [{"hop": "the vacancy moves", "saddles_on_the_way": 1, "film's_change": {"furthest_move": "O by 2.49 Å", "move_over_0.5_Å": "6 O, 2 Ga and 1 In", "bonds_broken": "4 In–O and 1 Ga–O", "bonds_made": "5 In–O, 1 Ga–O and 1 Zn–O"}, "saddle": {"its_unstable_mode_moves_most": "O", "moving_O's_metals": "Ga at 1.81 Å (4 O), Ga at 1.84 Å (4 O)", "atoms_within_3.5_Å_of_the_moving_O_xyz": "O 0.00 0.00 0.00; Ga -0.07 1.57 -0.90; Ga 0.04 -1.42 1.18; Zn -0.69 1.43 1.94; O -1.31 -0.69 2.13; O 0.48 -2.70 -0.03; In -1.92 -0.63 -1.88; O -0.67 2.77 0.37; O 1.30 -0.70 -2.57; O -1.07 1.36 -2.42; O 1.53 2.37 -1.17; O -3.21 -0.22 -0.14; Zn 1.06 -2.51 -2.03", "imaginary_wavenumber_cm⁻¹": 165}, "end": {"metals_about_the_emptied_site": "In2Ga"}, "end_over_the_start_eV": {"r²SCAN": -0.38, "HSE06": -0.33, "DD-PBE0": -0.34, "HISS": -0.36, "HSE06, relaxed": -0.32}, "barrier_eV": {"r²SCAN": 0.9, "HSE06": 0.95, "DD-PBE0": 0.95, "HISS": 0.95, "HSE06, relaxed": 0.95}, "barrier's_range_across_methods": {"eV": 0.05, "percent_of_their_mean": 5}, "repeats": [{"method": "Exact exchange with RPA correlation in our DFT code, on r²SCAN's orbitals, with a screening cutoff of 200 eV and at the same k-point and structures. The program warns of so coarse a mesh, but in one InGaZnO₄ cell a 2×2×2 one moved a level and two barriers by under 0.01 eV (about 1% of a barrier).", "barrier_eV": 0.93}], "zero-point_change_eV": -0.01, "rates": {"100 °C": {"prefactor_THz": 14.0, "log10_of_the_rate_per_second": {"r²SCAN": 0.9, "HSE06": 0.3, "DD-PBE0": 0.4, "HISS": 0.4, "HSE06, relaxed": 0.3}, "range_in_decades": 0.7}, "250 °C": {"prefactor_THz": 15.0, "log10_of_the_rate_per_second": {"r²SCAN": 4.5, "HSE06": 4.0, "DD-PBE0": 4.1, "HISS": 4.1, "HSE06, relaxed": 4.0}, "range_in_decades": 0.5}, "400 °C": {"prefactor_THz": 15.0, "log10_of_the_rate_per_second": {"r²SCAN": 6.4, "HSE06": 6.1, "DD-PBE0": 6.1, "HISS": 6.1, "HSE06, relaxed": 6.0}, "range_in_decades": 0.4}}}, {"hop": "the vacancy moves", "saddles_on_the_way": 3, "at_the_highest": "a rearrangement on the way", "film's_change": {"furthest_move": "O by 3.02 Å", "move_over_0.5_Å": "6 O, 2 Ga and 1 Zn", "bonds_broken": "4 In–O, 2 Ga–O and 2 Zn–O", "bonds_made": "5 In–O, 2 Ga–O and 1 Zn–O"}, "saddle": {"its_unstable_mode_moves_most": "O", "moving_O's_metals": "Ga at 1.81 Å (4 O), Zn at 2.02 Å (4 O), In at 2.09 Å (6 O)", "atoms_within_3.5_Å_of_the_moving_O_xyz": "O 0.00 0.00 0.00; Ga 0.58 1.15 1.28; Zn 0.91 -0.27 -1.79; In -1.17 -1.70 -0.30; O 0.15 -2.02 -1.98; O 2.72 -0.54 -0.92; O 1.14 1.56 -2.21; O 1.31 -0.30 2.64; In 2.51 -1.16 1.09; O -0.82 1.91 2.14; O 2.10 2.04 0.71; O -2.50 -0.57 -1.67; O -2.73 -0.92 1.08; In -2.12 1.44 -1.80; O -0.41 -2.63 1.72", "imaginary_wavenumber_cm⁻¹": 98}, "end": {"metals_about_the_emptied_site": "In2Ga"}, "end_over_the_start_eV": {"r²SCAN": -0.64, "HSE06": -0.59, "DD-PBE0": -0.59, "HISS": -0.62, "HSE06, relaxed": -0.58}, "barrier_eV": {"r²SCAN": 0.95, "HSE06": 1.14, "DD-PBE0": 1.16, "HISS": 1.31, "HSE06, relaxed": 1.13}, "barrier's_range_across_methods": {"eV": 0.36, "percent_of_their_mean": 32}, "zero-point_change_eV": -0.06, "other_saddles_that_slow_it": [{"over_r²SCAN's_highest_eV": {"r²SCAN": -0.05, "HSE06": -0.12, "DD-PBE0": -0.13, "HISS": -0.19}, "imaginary_wavenumber_cm⁻¹": 57, "zero-point_change_eV": -0.02, "prefactor_THz": {"100 °C": 3.0, "250 °C": 2.8, "400 °C": 2.7}}], "rates": {"100 °C": {"prefactor_THz": 30.0, "log10_of_the_rate_per_second": {"r²SCAN": 0.1, "HSE06": -2.0, "DD-PBE0": -2.3, "HISS": -4.3, "HSE06, relaxed": -1.9}, "range_in_decades": 4.4}, "250 °C": {"prefactor_THz": 24.0, "log10_of_the_rate_per_second": {"r²SCAN": 3.6, "HSE06": 2.2, "DD-PBE0": 2.0, "HISS": 0.7, "HSE06, relaxed": 2.3}, "range_in_decades": 2.9}, "400 °C": {"prefactor_THz": 23.0, "log10_of_the_rate_per_second": {"r²SCAN": 5.6, "HSE06": 4.5, "DD-PBE0": 4.4, "HISS": 3.4, "HSE06, relaxed": 4.5}, "range_in_decades": 2.2}}, "notes": ["Its rates count the other saddle given too, while the barrier and the prefactor beside them are those of r²SCAN's highest alone. A height over it is from single points at both saddles, as the search left them, with spin tested only at a narrow gap. Relaxed HSE06 takes HSE06's."]}, {"hop": "the vacancy moves", "saddles_on_the_way": 5, "at_the_highest": "a rearrangement on the way", "film's_change": {"furthest_move": "O by 2.61 Å", "move_over_0.5_Å": "13 O, 3 Ga, 2 Zn and 1 In", "bonds_broken": "5 In–O, 3 Ga–O and 2 Zn–O", "bonds_made": "6 In–O, 3 Ga–O and 3 Zn–O"}, "saddle": {"its_unstable_mode_moves_most": "Ga", "moving_O's_metals": "Ga at 1.81 Å (4 O), In at 2.04 Å (6 O), In at 2.16 Å (5 O)", "atoms_within_3.5_Å_of_the_moving_O_xyz": "O 0.00 0.00 0.00; Ga 0.02 1.78 0.33; In -1.43 -1.45 0.00; In 1.03 -0.15 -1.89; O -0.74 -1.40 -2.22; O 1.85 2.07 0.35; O 0.33 -2.51 1.22; O -0.82 2.42 -1.20; O 2.22 -1.63 -1.04; Ga 1.09 -1.36 2.41; O -0.12 2.27 2.07; O -2.49 1.73 0.73; In -2.72 1.37 -1.34; O -2.93 -0.90 1.57; O 2.73 -0.64 2.04; O -3.16 -0.74 -1.26", "imaginary_wavenumber_cm⁻¹": 68}, "end": {"metals_about_the_emptied_site": "InGaZn"}, "end_over_the_start_eV": {"r²SCAN": 0.86, "HSE06": 1.01, "DD-PBE0": 1.02, "HISS": 1.15, "HSE06, relaxed": 1.02}, "barrier_eV": {"r²SCAN": 1.16, "HSE06": 1.24, "DD-PBE0": 1.24, "HISS": 1.3, "HSE06, relaxed": 1.26}, "barrier's_range_across_methods": {"eV": 0.14, "percent_of_their_mean": 11}, "zero-point_change_eV": -0.02, "rates": {"100 °C": {"prefactor_THz": 1.9, "log10_of_the_rate_per_second": {"r²SCAN": -3.4, "HSE06": -4.5, "DD-PBE0": -4.5, "HISS": -5.2, "HSE06, relaxed": -4.7}, "range_in_decades": 1.8}, "250 °C": {"prefactor_THz": 1.8, "log10_of_the_rate_per_second": {"r²SCAN": 1.1, "HSE06": 0.3, "DD-PBE0": 0.3, "HISS": -0.2, "HSE06, relaxed": 0.1}, "range_in_decades": 1.3}, "400 °C": {"prefactor_THz": 1.8, "log10_of_the_rate_per_second": {"r²SCAN": 3.6, "HSE06": 3.0, "DD-PBE0": 2.9, "HISS": 2.5, "HSE06, relaxed": 2.8}, "range_in_decades": 1.0}}}]}, {"charge": "0", "start": {"vacant_O_site_in_the_perfect_film": {"its_metals_(and_how_many_O_each_has)": "Ga at 1.85 Å (5 O), Ga at 1.90 Å (4 O), In at 2.05 Å (5 O)", "Bader_charge_e": -1.31, "electron's_potential_energy_over_the_mean_at_O_eV": -0.45}, "trapped_electrons": {"of_the_highest_filled_level": "Ga with 3 O has 18% (and gains 0.60 e), In with 4 O has 18% (and gains 0.55 e)", "closest_of_those_metals": "Ga–In at 2.65 Å, against 3.25 in the perfect film"}}, "search": "13 relaxations at neighbouring places, 25 NEBs and 21 saddles", "ionising": "It can give electrons to the conduction band. In r²SCAN the lowest such way found has its top 0.45 eV over the start. That is only an upper bound, and has no rate, since the band lies well over its true edge at this k-point. That way is lower than any hop that was found at this charge, so in r²SCAN it would probably ionise first.", "hops": [{"hop": "the vacancy moves", "saddles_on_the_way": 1, "film's_change": {"furthest_move": "O by 3.09 Å", "move_over_0.5_Å": "1 O, 1 Ga and 2 Zn", "bonds_broken": "3 In–O, 1 Ga–O and 2 Zn–O", "bonds_made": "1 In–O, 1 Ga–O and 1 Zn–O"}, "saddle": {"its_unstable_mode_moves_most": "O", "moving_O's_metals": "Ga at 1.81 Å (3 O), In at 2.02 Å (5 O), In at 2.09 Å (5 O)", "atoms_within_3.5_Å_of_the_moving_O_xyz": "O 0.00 0.00 0.00; Ga 0.51 1.66 0.53; In -1.25 -1.57 0.20; In 1.33 -0.50 -1.54; O -0.53 -1.67 -1.96; O 2.31 1.41 0.95; O -2.33 1.54 0.90; O 2.22 -1.92 -0.34; O 0.09 2.01 2.33; In -2.81 1.13 -1.08; O -2.97 -1.04 -0.91; O -2.36 -1.07 2.02", "imaginary_wavenumber_cm⁻¹": 83}, "end": {"trapped_electrons": {"of_the_highest_filled_level": "Ga with 3 O has 19% (and gains 0.69 e), In with 4 O has 13% (and gains 0.44 e)", "closest_of_those_metals": "Ga–In at 2.68 Å, against 2.99 in the perfect film"}, "metals_about_the_emptied_site": "In3Ga"}, "end_over_the_start_eV": {"r²SCAN": 0.5, "HSE06": 0.43, "DD-PBE0": 0.42, "HISS": 0.31, "HSE06, relaxed": 0.44}, "barrier_eV": {"r²SCAN": 1.69, "HSE06": 1.68, "DD-PBE0": 1.69, "HISS": 1.68}, "barrier's_range_across_methods": {"eV": 0.01, "percent_of_their_mean": 1}, "repeats": [{"method": "Exact exchange with RPA correlation in our DFT code, on r²SCAN's orbitals, with a screening cutoff of 200 eV and at the same k-point and structures. The program warns of so coarse a mesh, but in one InGaZnO₄ cell a 2×2×2 one moved a level and two barriers by under 0.01 eV (about 1% of a barrier).", "barrier_eV": 1.8}], "zero-point_change_eV": 0.02, "rates": {"100 °C": {"prefactor_THz": 4.3, "log10_of_the_rate_per_second": {"HSE06": -10.0, "DD-PBE0": -10.2, "HISS": -10.0}, "range_in_decades": 0.2}, "250 °C": {"prefactor_THz": 5.2, "log10_of_the_rate_per_second": {"HSE06": -3.4, "DD-PBE0": -3.6, "HISS": -3.5}, "range_in_decades": 0.1}, "400 °C": {"prefactor_THz": 5.6, "log10_of_the_rate_per_second": {"HSE06": 0.2, "DD-PBE0": 0.1, "HISS": 0.2}, "range_in_decades": 0.1}}, "notes": ["At the saddle, in r²SCAN, the highest filled level lies over the conduction edge or within 0.3 eV of it, so in a larger cell the band may take its electrons.", "At the saddle, a run in relaxed HSE06 failed."]}]}], "note_on_the_runs": "A run of rough relaxations has up to four, with the time of all and the steps of the longest.", "run_times": ["rough r²SCAN relaxations of a search, in our DFT code, 11 runs (167 atoms): 43 to 438 s each on 8 vCPUs (AMD EPYC).", "rough r²SCAN bands, with their saddles and descents, in our DFT code, 81 runs (167 atoms): 116 to 1,825 s each on 8 vCPUs (AMD EPYC).", "r²SCAN saddle search and single point, in our DFT code, 5 runs (167 atoms): 224 to 428 s each on 8 vCPUs (AMD EPYC).", "single points in HSE06, DD-PBE0, HISS, with the search for lower states, in our DFT code, 8 runs (167 atoms): 39 to 93 s each on one H200.", "HSE06 saddle search and single point, in our DFT code, 3 runs (167 atoms): 27 to 28 s each on one H200.", "r²SCAN relaxation and single point, in our DFT code, 4 runs (167 atoms): 227 to 242 s each on 8 vCPUs (AMD EPYC).", "HSE06 relaxation and single point, in our DFT code, 4 runs (167 atoms): 21 to 28 s each on one H200.", "the whole cell's rough r²SCAN force constants, by finite differences, in our DFT code, 6 runs (167 atoms): 154 to 237 s each on one H200.", "single point with r²SCAN, then the RPA, in our DFT code, 4 runs (167 atoms): 86 to 94 s each on one H200.", "the whole cell's rough r²SCAN force constants, by finite differences, in our DFT code, 2 runs (167 atoms): 192 to 245 s each on one H100.", "single points in r²SCAN, HSE06, DD-PBE0, HISS, with the search for lower states, in our DFT code, 3 runs (167 atoms): 40 to 47 s each on one H100."]}